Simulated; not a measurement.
{"formula": "GeAsTe3", "space_group": "P-31m", "property": "Bader charges", "method": {"name": "r²SCAN+rVV10, with Bader's analysis of the density", "program": "our DFT code", "known_error": "In our tests on over 100 crystals, our DFT code's and VASP's mean charges of an element differed by 0.01 e in the median, and by about 0.3 e at most, in perchlorates, where our DFT code's match a calculation with all the electrons."}, "notes": ["A Bader charge is not an oxidation state: in a salt it's usually smaller, and in an alloy it also counts how the atoms share the space.", "Our own script averages the atoms' charges, and gives any maximum of the density on a bond between two like atoms of a non-metal or metalloid to those atoms.", "The values leave out spin–orbit coupling."], "caution": "The crystal's structure or ground state is in some doubt; see the notes after the results.", "structure": {"cell": {"a": 7.033, "c": 7.112}, "sites": [["Ge", "2e", 0, 0, 0.1668], ["As", "2c", "1/3", "2/3", 0], ["Te", "6k", 0.355, 0, 0.2624]], "relaxed_in": "r²SCAN+rVV10", "starting_structure": "a guess, made by putting other elements into another crystal's structure, and relaxing or resizing it with learned potentials"}, "values": {"mean_charges_e": {"Ge": 0.31, "As": 0.27, "Te": -0.19}, "mean_basin_volumes_Å3": {"Ge": 19.9, "As": 21.0, "Te": 37.1}}, "ground_state": {"method": "r²SCAN+rVV10", "program": "our DFT code", "energy_above_hull_meV_per_atom": 15, "magnetic_order": "none"}, "notes_on_the_results": {"notes": ["The remaining notes are on the crystal's structure and ground state.", "In r²SCAN+rVV10, a gap as narrow as this crystal's is often half the real one, or less."]}, "run_times": {"this_property": ["Our DFT code, r²SCAN+rVV10 single point with Bader charges (10 atoms, 150 k-points): 23 s on 4 vCPUs (AMD EPYC)."]}}